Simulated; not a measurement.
{"material": "P6₃mc InN(11-20) on P2₁/c TlAsS₂(001)", "family": "junctions of semiconductors and insulators", "design": {"substrate": "TlAsS2", "film": "InN", "fit": 1}, "method": "One abrupt interface between two stoichiometric slabs in vacuum, at 0 K, with the film strained to the substrate. Indices are on the axes of each space group's standard setting. Each crystal was relaxed beforehand in r²SCAN+rVV10 in VASP. The learned potential PET-MAD ranked its faces and endings, and with D3 chose the arrangement, and but for magnetic metals and some other magnets set the film's thinning and inner displacements and each slab's far face, which DFT holds as they are. r²SCAN+rVV10 in our DFT code (PAW, 480 eV, dipole correction) relaxed up to 6 Å on each side of the interface, and the same atoms of each slab alone, for up to three pairs of endings. The values are those of the pair with the highest work of separation less the cost of its two cuts, which is the potential's less what the bare slabs gain in DFT. Band edges are those of the unstrained bulk crystals in HSE06, plus any spin–orbit shift from r²SCAN in VASP, lined up by the atoms' potentials in each slab's middle, and followed to the interface along any field there.", "check_against_measurements": {"summary": "The valence offsets were compared with published measurements on 103 pairs, whatever face was measured, and the conduction offsets on 40, many of them derived from measured gaps. They were 0.91 and 0.93 eV off (root mean square). Half of the valence offsets were within 0.38 eV, but 19 missed by over 1 eV, and the worst by 3.9 eV. Sorted afterwards, those with a face that is said to be made neutral by a partly filled plane, or with a warning of a field, did no better than predicting no change, and those with a gap of over 6 eV were about 1.2 eV off. The work and the dipole are unchecked. About a fifth of the library was added after this comparison: most of its magnets, ordered alloys and semimetals, every crystal of over 24 atoms, and those with Pr, Nd or a noble gas.", "properties": {"valence offset": {"bar": "missed, with a mean error in a change of 0.92 eV, against a bar of 0.35 and 1.76 for predicting no change", "least_change_taken_as_resolved": "0.95 eV"}, "conduction offset": {"bar": "missed, with a mean error in a change of 0.70 eV, against a bar of 0.35 and 1.42 for predicting no change", "least_change_taken_as_resolved": "0.95 eV"}}}, "warnings": ["Only those faces of TlAsS₂ that have small cells were tried, so it may have one of lower energy.", "Nothing tests how far the two crystals would react in time, or whether this interface could be grown. Other faces, endings or oxygen contents can give very different values."], "caution": "Some of these results are doubtful; see the notes after them.", "substrate": {"formula": "TlAsS2", "space_group": "P2_1/c", "lattice_lengths_A": [6.108, 11.357, 12.302], "face": "(001)", "cells_in_the_ending": 1, "outer_planes_before_relaxing": "Tl, TlS at 0.7 Å, AsS at 1.1 Å, S₂ at 1.5 Å", "on_the_relaxed_bare_face": "each element's outermost atom lies at a depth of 0.0 Å for Tl, 0.7 Å for S and 0.9 Å for As", "hse06_gap_eV": 2.16, "r2scan_rvv10_gap_without_spin_orbit_coupling_eV": 1.78, "spin_orbit_coupling_included": true, "bare_ionisation_energy_eV": 5.24, "bare_electron_affinity_eV": 3.09}, "film": {"formula": "InN", "space_group": "P6_3mc", "lattice_lengths_A": [3.54, 3.54, 5.723], "face": "(11-20)", "cells_in_the_ending": 1, "outer_planes_before_relaxing": "In₂N₂, In₂N₂ at 1.8 Å", "on_the_relaxed_bare_face": "each element's outermost atom lies at a depth of 0.0 Å for N and 0.2 Å for In", "note": "The lattice lengths are the unstrained crystal's, and the bare levels the strained film's.", "hse06_gap_eV": 0.68, "r2scan_rvv10_gap_without_spin_orbit_coupling_eV": 0.04, "spin_orbit_coupling_included": true, "bare_ionisation_energy_eV": 5.94, "bare_electron_affinity_eV": 5.26}, "fit": "2 cells of InN(11-20) on 1 of TlAsS₂(001), with [1-100] along [100], in 69.4 Å² and 168 atoms; the film is strained by −0.4% and −0.8% in the plane and +0.6% along its normal", "values": {"valence_offset_eV": -0.54, "conduction_offset_eV": -2.02, "work_of_separation_J_per_m2": 1.17, "shortest_distance_across_A": 1.9, "interface_dipole_eV": 0.15, "alignment": "staggered (type II), with the lower conduction edge in InN and the higher valence edge in TlAsS₂"}, "standard_errors": {"valence_offset_eV": 0.2, "conduction_offset_eV": 0.2, "interface_dipole_eV": 0.2}, "definitions": {"valence_offset_eV": "The film's valence edge less the substrate's.", "conduction_offset_eV": "The film's conduction edge less the substrate's.", "work_of_separation_J_per_m2": "The energy to part the interface into two relaxed slabs, with the film still strained.", "shortest_distance_across_A": "The shortest distance between an atom of the substrate and one of the film.", "interface_dipole_eV": "How far joining raises the film's levels against the substrate's, from where a common vacuum level puts them.", "standard_errors": "Rough allowances for tied endings, a field in a slab, charge in r²SCAN's bands or a semimetal's gap on the k-mesh. They aren't statistical, and leave out the method's own error."}, "search": ["the learned potential PET-MAD, with D3's dispersion, relaxed 32 placings, and has a work of separation of 1.14 J/m² for this one", "TlAsS₂ ends, before relaxing and in one cell of its face, in Tl, TlS at 0.7 Å, AsS at 1.1 Å, S₂ at 1.5 Å", "InN ends, before relaxing and in one cell of its face, in In₂N₂, In₂N₂ at 1.8 Å"], "other_endings": [], "bonding": "shortest distance across 1.90 Å (N–As, the film's atom first); contacts within 1.17 times their covalent radii and 0.7 Å of both atoms' shortest: N–As 2.9 per nm² at 1.90 Å, In–S 5.8 per nm² at 2.47–2.49 Å", "structure": {"cell_A": [[6.108, 0.0, 0.0], [0.0, 11.357, 0.0], [0.0, 0.0, 60.48]], "symbols": "Tl Tl S As S S S As As S S S As S Tl Tl Tl Tl S As S S S As As S S S As S Tl Tl Tl Tl S As S S S As As S S S As S Tl Tl Tl Tl S As S S S As As S S S As S Tl Tl In In N N In In N N In In N N In In N N In In N N In In N N In In N N In In N N In In N N In In N N In In N N In In N N In In N N In In N N In In N N In In N N In In N N In In N N In In N N In In N N In In N N In In N N In In N N In In N N In In N N In In N N", "substrate_atoms": 64, "positions_from_the_learned_potential_A": [[5.2, 9.48, 7.17], [1.96, 6.41, 7.57], [2.05, 9.42, 7.93], [3.11, 1.17, 8.13], [5.28, 0.84, 8.2], [3.02, 3.43, 8.51], [5.03, 6.23, 8.54], [5.27, 3.9, 8.73], [2.3, 9.61, 10.09], [2.51, 0.56, 10.31], [4.56, 9.1, 10.33], [2.26, 6.43, 10.57], [4.42, 6.8, 10.7], [5.53, 3.76, 10.9], [5.59, 0.82, 11.21], [2.36, 3.65, 11.75], [0.73, 7.81, 13.07], [3.48, 10.73, 13.64], [3.66, 7.8, 13.91], [4.82, 4.69, 14.06], [0.87, 5.04, 14.23], [4.65, 2.41, 14.43], [0.46, 10.92, 14.62], [0.77, 1.88, 14.77], [3.86, 7.56, 16.07], [4.17, 5.25, 16.22], [6.09, 8.09, 16.41], [3.76, 10.72, 16.61], [5.92, 10.36, 16.79], [0.97, 2.12, 16.93], [1.15, 5.05, 17.2], [3.9, 2.13, 17.78], [2.24, 9.23, 19.03], [5.0, 6.3, 19.6], [5.18, 9.23, 19.87], [0.23, 0.99, 20.02], [2.39, 0.64, 20.19], [0.06, 3.27, 20.39], [1.98, 6.11, 20.58], [2.29, 3.8, 20.73], [5.38, 9.48, 22.03], [5.69, 0.43, 22.18], [1.5, 8.95, 22.37], [5.27, 6.32, 22.57], [1.33, 6.67, 22.75], [2.49, 3.55, 22.89], [2.67, 0.62, 23.16], [5.42, 3.55, 23.74], [4.47, 7.84, 25.4], [0.32, 10.81, 26.86], [1.08, 7.04, 26.62], [1.7, 5.28, 25.5], [3.81, 5.14, 26.0], [1.16, 2.64, 26.36], [3.35, 0.07, 26.81], [3.2, 2.22, 27.07], [5.87, 8.53, 30.1], [6.1, 6.32, 29.98], [2.05, 9.0, 30.02], [0.19, 0.42, 29.88], [2.49, 0.18, 30.07], [2.56, 2.74, 29.58], [2.91, 5.84, 29.12], [5.75, 3.29, 29.24], [5.02, 10.88, 53.06], [3.37, 2.36, 53.05], [5.27, 3.18, 53.31], [3.12, 0.34, 53.31], [2.14, 11.02, 51.54], [0.15, 2.5, 51.54], [2.17, 3.18, 51.49], [0.11, 0.34, 51.49], [5.21, 11.01, 49.69], [3.19, 2.49, 49.69], [5.23, 3.17, 49.73], [3.16, 0.33, 49.73], [2.16, 11.02, 47.94], [0.12, 2.5, 47.94], [2.17, 3.18, 47.94], [0.12, 0.34, 47.94], [5.22, 11.02, 46.16], [3.17, 2.5, 46.16], [5.22, 3.18, 46.16], [3.17, 0.34, 46.16], [2.16, 11.02, 44.38], [0.12, 2.5, 44.38], [2.17, 3.18, 44.38], [0.12, 0.34, 44.38], [5.22, 11.02, 42.6], [3.17, 2.5, 42.6], [5.22, 3.18, 42.6], [3.17, 0.34, 42.6], [2.16, 11.02, 40.82], [0.12, 2.5, 40.82], [2.17, 3.18, 40.82], [0.12, 0.34, 40.82], [5.22, 11.02, 39.04], [3.17, 2.5, 39.04], [5.22, 3.18, 39.04], [3.17, 0.34, 39.04], [2.16, 11.02, 37.25], [0.12, 2.5, 37.25], [2.17, 3.18, 37.25], [0.12, 0.34, 37.25], [5.2, 11.02, 35.5], [3.18, 2.5, 35.49], [5.23, 3.16, 35.47], [3.15, 0.33, 35.44], [2.11, 11.02, 33.69], [0.13, 2.51, 33.66], [2.16, 3.15, 33.7], [0.07, 0.33, 33.69], [5.16, 11.06, 31.95], [3.28, 2.65, 31.97], [5.29, 3.21, 31.91], [3.07, 0.38, 31.85], [5.02, 5.2, 53.06], [3.37, 8.04, 53.05], [5.27, 8.86, 53.31], [3.12, 6.02, 53.31], [2.14, 5.34, 51.54], [0.15, 8.18, 51.54], [2.17, 8.86, 51.49], [0.11, 6.02, 51.49], [5.21, 5.33, 49.69], [3.19, 8.17, 49.69], [5.23, 8.85, 49.73], [3.16, 6.01, 49.73], [2.16, 5.34, 47.94], [0.12, 8.18, 47.94], [2.17, 8.86, 47.94], [0.12, 6.02, 47.94], [5.22, 5.34, 46.16], [3.17, 8.18, 46.16], [5.22, 8.86, 46.16], [3.17, 6.02, 46.16], [2.16, 5.34, 44.38], [0.12, 8.18, 44.38], [2.17, 8.86, 44.38], [0.12, 6.02, 44.38], [5.22, 5.34, 42.6], [3.17, 8.18, 42.6], [5.22, 8.86, 42.6], [3.17, 6.02, 42.6], [2.16, 5.34, 40.82], [0.12, 8.18, 40.82], [2.17, 8.86, 40.82], [0.12, 6.02, 40.82], [5.22, 5.34, 39.04], [3.17, 8.18, 39.04], [5.22, 8.86, 39.04], [3.17, 6.02, 39.04], [2.16, 5.34, 37.25], [0.12, 8.18, 37.25], [2.17, 8.86, 37.25], [0.12, 6.02, 37.25], [5.21, 5.32, 35.51], [3.19, 8.17, 35.5], [5.23, 8.87, 35.45], [3.18, 6.01, 35.49], [2.17, 5.33, 33.71], [0.17, 8.17, 33.71], [2.19, 8.88, 33.7], [0.15, 6.04, 33.77], [5.19, 5.31, 32.08], [3.17, 8.01, 32.01], [5.26, 8.86, 31.84], [3.19, 5.94, 31.96]], "relaxed_positions_A": [[5.2, 9.48, 7.17], [1.96, 6.41, 7.57], [2.05, 9.42, 7.93], [3.11, 1.17, 8.13], [5.28, 0.84, 8.2], [3.02, 3.43, 8.51], [5.03, 6.23, 8.54], [5.27, 3.9, 8.73], [2.3, 9.61, 10.09], [2.51, 0.56, 10.31], [4.56, 9.1, 10.33], [2.26, 6.43, 10.57], [4.42, 6.8, 10.7], [5.53, 3.76, 10.9], [5.59, 0.82, 11.21], [2.36, 3.65, 11.75], [0.73, 7.81, 13.07], [3.48, 10.73, 13.64], [3.66, 7.8, 13.91], [4.82, 4.69, 14.06], [0.87, 5.04, 14.23], [4.65, 2.41, 14.43], [0.46, 10.92, 14.62], [0.77, 1.88, 14.77], [3.86, 7.56, 16.07], [4.17, 5.25, 16.22], [6.09, 8.09, 16.41], [3.76, 10.72, 16.61], [5.92, 10.36, 16.79], [0.97, 2.12, 16.93], [1.15, 5.05, 17.2], [3.9, 2.13, 17.78], [2.24, 9.23, 19.03], [5.0, 6.3, 19.6], [5.18, 9.23, 19.87], [0.23, 0.99, 20.02], [2.39, 0.64, 20.19], [0.06, 3.27, 20.39], [1.98, 6.11, 20.58], [2.29, 3.8, 20.73], [5.38, 9.48, 22.03], [5.69, 0.43, 22.18], [1.5, 8.95, 22.37], [5.27, 6.32, 22.57], [1.33, 6.67, 22.75], [2.49, 3.55, 22.89], [2.67, 0.62, 23.16], [5.42, 3.55, 23.74], [4.39, 7.96, 25.26], [0.54, 10.68, 26.8], [1.05, 7.31, 26.47], [1.63, 5.5, 25.47], [3.71, 5.24, 25.96], [1.08, 2.23, 26.24], [3.59, -0.03, 26.9], [3.16, 2.08, 26.84], [5.88, 8.54, 30.05], [5.96, 6.3, 29.85], [2.05, 8.93, 29.96], [0.23, 0.4, 29.82], [2.54, 0.3, 30.03], [2.62, 2.69, 29.57], [2.81, 5.82, 29.14], [5.75, 3.24, 29.08], [5.03, 10.89, 53.03], [3.39, 2.37, 53.03], [5.28, 3.19, 53.28], [3.14, 0.34, 53.28], [2.15, 11.02, 51.51], [0.16, 2.51, 51.51], [2.18, 3.19, 51.47], [0.12, 0.35, 51.47], [5.22, 11.02, 49.67], [3.2, 2.5, 49.67], [5.24, 3.18, 49.7], [3.18, 0.34, 49.7], [2.18, 11.03, 47.91], [0.13, 2.51, 47.91], [2.18, 3.19, 47.91], [0.13, 0.35, 47.91], [5.23, 11.03, 46.13], [3.19, 2.51, 46.13], [5.23, 3.19, 46.13], [3.19, 0.35, 46.13], [2.18, 11.03, 44.35], [0.13, 2.51, 44.35], [2.18, 3.19, 44.35], [0.13, 0.35, 44.35], [5.23, 11.03, 42.57], [3.19, 2.51, 42.57], [5.23, 3.19, 42.57], [3.19, 0.35, 42.57], [2.18, 11.03, 40.79], [0.13, 2.51, 40.79], [2.18, 3.19, 40.79], [0.13, 0.35, 40.79], [5.23, 11.03, 39.01], [3.19, 2.51, 39.01], [5.23, 3.19, 39.01], [3.19, 0.35, 39.01], [2.18, 11.03, 37.23], [0.13, 2.51, 37.23], [2.18, 3.19, 37.23], [0.13, 0.35, 37.23], [5.21, 11.03, 35.46], [3.2, 2.51, 35.46], [5.24, 3.18, 35.45], [3.16, 0.34, 35.42], [2.13, 11.04, 33.63], [0.14, 2.53, 33.63], [2.18, 3.18, 33.7], [0.09, 0.34, 33.66], [5.19, 11.08, 31.9], [3.3, 2.68, 31.97], [5.32, 3.22, 31.89], [3.12, 0.44, 31.83], [5.03, 5.21, 53.03], [3.39, 8.05, 53.03], [5.28, 8.86, 53.28], [3.14, 6.02, 53.28], [2.15, 5.35, 51.51], [0.16, 8.18, 51.51], [2.18, 8.87, 51.47], [0.12, 6.03, 51.47], [5.22, 5.34, 49.67], [3.2, 8.18, 49.67], [5.24, 8.86, 49.7], [3.18, 6.02, 49.7], [2.18, 5.35, 47.91], [0.13, 8.19, 47.91], [2.18, 8.87, 47.91], [0.13, 6.03, 47.91], [5.23, 5.35, 46.13], [3.19, 8.19, 46.13], [5.23, 8.87, 46.13], [3.19, 6.03, 46.13], [2.18, 5.35, 44.35], [0.13, 8.19, 44.35], [2.18, 8.87, 44.35], [0.13, 6.03, 44.35], [5.23, 5.35, 42.57], [3.19, 8.19, 42.57], [5.23, 8.87, 42.57], [3.19, 6.03, 42.57], [2.18, 5.35, 40.79], [0.13, 8.19, 40.79], [2.18, 8.87, 40.79], [0.13, 6.03, 40.79], [5.23, 5.35, 39.01], [3.19, 8.19, 39.01], [5.23, 8.87, 39.01], [3.19, 6.03, 39.01], [2.18, 5.35, 37.23], [0.13, 8.19, 37.23], [2.18, 8.87, 37.23], [0.13, 6.03, 37.23], [5.23, 5.34, 35.46], [3.2, 8.18, 35.46], [5.25, 8.87, 35.42], [3.19, 6.03, 35.48], [2.18, 5.35, 33.68], [0.18, 8.19, 33.66], [2.21, 8.9, 33.67], [0.16, 6.06, 33.73], [5.22, 5.32, 32.01], [3.19, 8.04, 31.96], [5.27, 8.88, 31.81], [3.2, 5.96, 31.95]], "largest_force_eV_per_A": 0.069}, "notes_on_the_results": {"warnings": ["r²SCAN all but closes InN's gap, so its edges are less sure.", "In r²SCAN's narrower gaps the two crystals' bands overlap, so charge that passes between them may make the offsets too small.", "The joined cell has rearranged, moving an atom of As in TlAsS₂ by 2.5 Å, and another search could end elsewhere.", "The crystals have begun to react or mix, and the values include that. These atoms have lost at least half of their shortest bonds to their own crystal, and are bonded to the other: 1 S of TlAsS₂ (from As to In)."]}, "run_times": ["structure search with the learned potential PET-MAD and D3 (168 atoms): 334 s on 16 vCPUs (Intel Xeon).", "r²SCAN+rVV10 potentials and edges of a bulk crystal in our DFT code, 2 runs (4 to 32 atoms): 4 to 12 s each on 16 vCPUs (AMD EPYC).", "HSE06 band edges of a bulk crystal in our DFT code (32 atoms): 22 s on 60 vCPUs (AMD EPYC).", "HSE06 band edges of a bulk crystal in our DFT code (4 atoms): 6 s on 16 vCPUs (AMD EPYC).", "r²SCAN+rVV10 relaxation of a slab in our DFT code, 3 runs (64 to 168 atoms): 67 to 871 s each on 16 vCPUs (AMD EPYC, Intel Xeon).", "r²SCAN+rVV10 single point of a slab in our DFT code, 3 runs (64 to 168 atoms): 29 to 223 s each on 16 vCPUs (AMD EPYC)."]}